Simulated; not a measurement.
{"reaction": "IrCl(CO)3 + SiH2 → Ir(SiH2Cl)(CO)3", "what": "Insertion in the gas: SiH2 inserts into the Ir–Cl bond.", "about": "One reaction of two uncharged molecules in the gas. The first is a precursor for atomic layer or chemical vapour deposition, a fragment of one or the product of its earlier exchanges, and the other a co-reactant, etchant, by-product or radical that it may meet. Such reactions run where doses overlap, and are only analogues of those on a surface. The reaction was listed by rule, so the same pair may react faster in another way, and its molecules may never have been made. Each is taken as a monomer, though some, such as BH3 and many of Al's, dimerise. Formulas show which atoms are joined, and no multiple bonds.", "method": {"program": "PySCF 2.15.1, in Gaussian basis sets with density fitting. Elements beyond Kr have scalar-relativistic core potentials, and lighter ones no relativity.", "search": "The learned potential OrbMol-v2 searched each molecule's shapes, conformers and spins. It sought the path from random guesses with the bonds half made, and by drawing the free molecules together, and followed each saddle down on both sides. Isomers of one complex are taken to interconvert freely.", "structures": "The lowest few forms of each molecule and the lowest path's saddles were relaxed in ωB97X-D3(BJ), in def2-TZVP with def2-SVP on C and H. So were that path's intermediates, and the reactants' complex and the deepest one where the potential binds them by over 34 kJ/mol, in one whole spin. That functional also gave the harmonic vibrations (by finite differences), the dipoles, the Mayer bond orders and the Hirshfeld charges, whose free atoms are spherical, spin-restricted Hartree–Fock ones.", "energies": "Single points on those structures in def2-TZVPD, with no counterpoise correction. ωB97M-V is the main method, and each molecule has the spin that is lowest in it. Open shells are unrestricted, and so is a singlet saddle, pair's complex or molecule with a partly filled d shell, where ωB97X-D3(BJ) finds that lower. Those states were tested for stability only in that functional, from which the others start. The d⁰ molecules of Cr, Ru and Os were tested too, unless a doubt says otherwise, but are taken as open shells only where all four functionals prefer that by 8 kJ/mol or more, since exact exchange favours it. Other singlet molecules are restricted and untested. r²SCAN has no exact exchange, and usually puts barriers too low. Spin–orbit coupling is left out, but for the levels of free O, OH and halogen atoms, which are from separate first-order PBE0 runs in our DFT code.", "CCSD(T)": "On restricted Hartree–Fock orbitals with a frozen core, in def2-TZVPP, plus MP2's change on going to def2-QZVPP. It isn't extrapolated to a complete basis. Transition metals' outer s and p shells, and the d shells of Ga to Br and In to I, are correlated in these valence bases with no counterpoise correction, which overbinds their saddles and complexes (by up to 26 kJ/mol, or 39%, in a few tests in MP2).", "thermal_terms": "Ideal gases at 1 bar, of rigid rotors with unscaled harmonic vibrations, each in one conformer. The entropy of modes under about 100 cm⁻¹ is damped by Grimme's formula. All the methods share these terms.", "rates": "Transition-state theory from the free reactants over each saddle, with Eckart's tunnelling. That is in series with their meeting, as hard spheres 5 Å across, and with the products' parting, by detailed balance with such a meeting (or for a single product, with its falling apart at kT/h). They're forward rates, in the limit of high pressure, with any complex in a steady state. An error of 10 kJ/mol changes one eightfold at 300 °C. The shared entropies' error can be tenfold too, and isn't in the spread."}, "known_errors": ["Against measurements on small molecules, ωB97M-V missed three of our five marks. Its reaction enthalpies are off by 7 kJ/mol on average (8%) in 27 cases with no transition metal, which passed, and by 20 (24%) in 14 with one, which missed. Its 16 rates of abstraction are off threefold on average, which passed. Its 12 other rates are off twentyfold, and their changes between like cases by 106%, which missed. The worst are its only two of transition metals: Ti(NMe2)4 with NH3 is ten million times too slow, for no known reason, and Fe(CO)4 with H2, which changes spin, 20,000 times too fast. Its 20 activation energies are off by 7 kJ/mol (42%), which missed. In that order CCSD(T), which lacks that Ti case, is off by 6%, 16%, elevenfold, eightfold and 21%. Four more cases have no calculated rate. Nearly all the rates are of silanes and germanes, and none is of Mo, W, Ru, Rh or Ir, nor of an exchange between centres, a silylation, an addition to an oxo or a transfer of O.", "In 47 random cases with a rate, most of them small, a separate search from other random starts gave one over ten times higher in 1 (2%), by 300,000 times, and over ten times lower in 2.", "DFT refines only the potential's lowest saddle for a stage, unless that fails. "], "molecules": {"IrCl(CO)3": {"spin": "singlet", "reacting_bonds": ["Ir–Cl 2.33 Å, order 0.75"], "charges_e": ["Ir -0.00"], "dipole_D": 2.78, "symmetry_number": 2}, "SiH2": {"spin": "singlet", "dipole_D": 0.27, "symmetry_number": 2}, "Ir(SiH2Cl)(CO)3": {"spin": "singlet", "reacting_bonds": ["Ir–Si 2.42 Å, order 0.73", "Si–Cl 2.08 Å, order 1.08"], "charges_e": ["Ir -0.09", "Si +0.19"], "dipole_D": 2.73, "symmetry_number": 1}}, "the_parted_bond_in_the_product": "Ir–Cl 3.65 Å, order 0.02", "reaction_enthalpy_at_298_K_kJ_mol": {"ωB97M-V": -282.6, "PW6B95-D3(BJ)": -291.1, "PBE0-D3(BJ)": -304.3, "r²SCAN-D4": -307.8, "CCSD(T)": -278.3, "range": "29.5 kJ/mol, 10% of their mean size", "signs": "agree"}, "of_which_zero_point_kJ_mol": 16.3, "reaction_entropy_at_298_K_J_mol_K": -145.2, "ωB97M-V_reaction_free_energy_at_1_bar_kJ_mol": {"100 °C": -227.8, "200 °C": -212.5, "300 °C": -197.2, "400 °C": -181.9}, "paths": [{"whole_spin": "singlet", "tries": 64, "path": "The lowest found. A lower one may exist.", "stages": [{"no_barrier": "On the potential the free reactants can fall together into the product with no barrier. ωB97X-D3(BJ) single points at 24 places on that approach, from +1 to -328 kJ/mol over those molecules in their lowest spins, show none over 4 kJ/mol, though one between two of them wouldn't show, and that functional and basis tend to bind more than ωB97M-V does."}], "lowest_complexes_found": [{"what": "the reactants' complex", "enthalpy_over_the_free_reactants_at_298_K_kJ_mol": {"ωB97M-V": -156.8, "PW6B95-D3(BJ)": -155.9, "PBE0-D3(BJ)": -172.3, "r²SCAN-D4": -180.9, "range": "25.0 kJ/mol, 15% of their mean size", "signs": "agree"}, "entropy_at_298_K_J_mol_K": -156.5, "parting": ["Ir–Cl 2.40 Å, order 0.64"], "forming": ["Ir–Si 2.23 Å, order 1.24", "Si–Cl 3.10 Å, order 0.12"], "other_bonds_between_the_two": ["C–Si 2.85 Å, order 0.14"], "charge_on_the_first_reactants_atoms_e": -0.14}]}], "rates": {"no_saddle": "The methods enter only by the reaction's free energy, so their agreement says nothing of the rate's error.", "°C": [100, 200, 300, 400], "log10_rate_constant_cm3_per_molecule_and_s": {"hard spheres": [-9.4, -9.3, -9.3, -9.2]}, "ωB97M-V_log10_chance_per_collision": [0.0, 0.0, 0.0, 0.0], "ωB97M-V_limited_at_300_°C_by": "the reactants' meeting, so this is only a ceiling, and the need to line up can make the real rate far lower"}, "doubts": ["A single product has to lose its energy in collisions, so at a reactor's low pressure the rate can be far lower, or the product may fall apart in another way."], "run_times": ["search over shapes, conformers and spins, with the learned potential OrbMol-v2, 3 runs (3 to 11 atoms): 13 to 40 s each on 4 vCPUs (AMD EPYC, Intel Xeon).", "ωB97X-D3(BJ) relaxations and vibrations, and single points in four functionals, in PySCF (8 atoms): 3,676 s on 16 vCPUs (Intel Xeon).", "ωB97X-D3(BJ) relaxations and vibrations, and single points in four functionals, in PySCF (3 atoms): 13 s on 4 vCPUs (AMD EPYC).", "ωB97X-D3(BJ) relaxations and vibrations, and single points in four functionals, in PySCF (11 atoms): 903 s on 8 vCPUs (Intel Xeon).", "search for a reaction's path, with the learned potential OrbMol-v2 (11 atoms): 205 s on 16 vCPUs (AMD EPYC).", "ωB97X-D3(BJ) single points along a path, in PySCF (11 atoms): 688 s on 8 vCPUs (Intel Xeon).", "ωB97X-D3(BJ) relaxation of a complex, its vibrations, and single points in four functionals, in PySCF (11 atoms): 2,039 s on 8 vCPUs (AMD EPYC).", "CCSD(T) in a triple-zeta basis, and MP2 in that and a quadruple-zeta one, in PySCF, 2 runs (8 to 11 atoms): 1,254 to 2,864 s each on 16 vCPUs (AMD EPYC).", "CCSD(T) in a triple-zeta basis, and MP2 in that and a quadruple-zeta one, in PySCF (3 atoms): 7 s on 4 vCPUs (AMD EPYC)."]}